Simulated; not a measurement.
{"formula": "AuGa5Te8", "space_group": "P-42m", "property": "Bader charges", "method": {"name": "r²SCAN+rVV10, with Bader's analysis of the density", "program": "our DFT code", "known_error": "In our tests on over 100 crystals, our DFT code's and VASP's mean charges of an element differed by 0.01 e in the median, and by about 0.3 e at most, in perchlorates, where our DFT code's match a calculation with all the electrons."}, "notes": ["Sites are numbered by element in the order of the structure's list, and are given only where an element's atoms differ by 0.05 e or more.", "A Bader charge is not an oxidation state: in a salt it's usually smaller, and in an alloy it also counts how the atoms share the space.", "Our own script averages the atoms' charges, and gives any maximum of the density on a bond between two like atoms of a non-metal or metalloid to those atoms.", "The values leave out spin–orbit coupling.", "The remaining notes are on the crystal's structure and ground state.", "Without spin–orbit coupling, a narrow gap in r²SCAN+rVV10 of a compound of Sb, Te, Hg or Tl can be too wide as well as too narrow.", "With spin–orbit coupling a gap in r²SCAN+rVV10 is usually too narrow, so it needn't be nearer the real one than the gap without."], "caution": "The crystal's structure or ground state is in some doubt; see the notes after the results.", "structure": {"cell": {"a": 5.917, "c": 12.151}, "sites": [["Au", "1a", 0, 0, 0], ["Ga", "1b", 0.5, 0.5, 0.5], ["Ga", "4m", 0, 0.5, 0.2492], ["Te", "4n", 0.23, 0.23, 0.3867], ["Te", "4n", 0.2715, 0.2715, 0.8783]], "relaxed_in": "r²SCAN+rVV10", "starting_structure": "a guess, made by putting other elements into a structure that a learned potential had relaxed, and scaling its cell"}, "values": {"mean_charges_e": {"Au": -0.3, "Ga": 0.67, "Te": -0.38}, "charges_of_unlike_sites_e": {"Te1": -0.47, "Te2": -0.29}, "mean_basin_volumes_Å3": {"Au": 28.7, "Ga": 18.3, "Te": 38.1}}, "ground_state": {"method": "r²SCAN+rVV10", "program": "our DFT code", "energy_above_hull_meV_per_atom": 9, "magnetic_order": "none"}, "notes_on_the_results": {"notes": ["The remaining notes are on the crystal's structure and ground state.", "Another structure of this formula, one built by analogy with a form of AgIn₅Te₈, in space group C2, lies 5 meV per atom below the crystal."]}, "run_times": {"this_property": ["Our DFT code, r²SCAN+rVV10 single point with Bader charges (14 atoms, 100 k-points): 45 s on 4 vCPUs (AMD EPYC)."]}}